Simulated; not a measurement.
{"material": "Cmcm Ta₃N₅(001) on P-3m1 La₂O₃(0001)", "family": "junctions of semiconductors and insulators", "design": {"substrate": "La2O3", "film": "Ta3N5", "fit": 1}, "method": "One abrupt interface between two stoichiometric slabs in vacuum, at 0 K, with the film strained to the substrate. Indices are on the axes of each space group's standard setting. Each crystal was relaxed beforehand in r²SCAN+rVV10 in VASP. The learned potential PET-MAD ranked its faces and endings, and with D3 chose the arrangement, and but for magnetic metals and some other magnets set the film's thinning and inner displacements and each slab's far face, which DFT holds as they are. r²SCAN+rVV10 in our DFT code (PAW, 480 eV, dipole correction) relaxed up to 6 Å on each side of the interface, and the same atoms of each slab alone, for up to three pairs of endings. The values are those of the pair with the highest work of separation less the cost of its two cuts, which is the potential's less what the bare slabs gain in DFT. Band edges are those of the unstrained bulk crystals in HSE06, plus any spin–orbit shift from r²SCAN in VASP, lined up by the atoms' potentials in each slab's middle, and followed to the interface along any field there.", "check_against_measurements": {"summary": "The valence offsets were compared with published measurements on 103 pairs, whatever face was measured, and the conduction offsets on 40, many of them derived from measured gaps. They were 0.91 and 0.93 eV off (root mean square). Half of the valence offsets were within 0.38 eV, but 19 missed by over 1 eV, and the worst by 3.9 eV. Sorted afterwards, those with a face that is said to be made neutral by a partly filled plane, or with a warning of a field, did no better than predicting no change, and those with a gap of over 6 eV were about 1.2 eV off. The work and the dipole are unchecked. About a fifth of the library was added after this comparison: most of its magnets, ordered alloys and semimetals, every crystal of over 24 atoms, and those with Pr, Nd or a noble gas.", "properties": {"valence offset": {"bar": "missed, with a mean error in a change of 0.92 eV, against a bar of 0.35 and 1.76 for predicting no change", "least_change_taken_as_resolved": "0.95 eV"}, "conduction offset": {"bar": "missed, with a mean error in a change of 0.70 eV, against a bar of 0.35 and 1.42 for predicting no change", "least_change_taken_as_resolved": "0.95 eV"}}}, "known_limit": "Our DFT code often warns that a k-mesh, which is shifted off Γ, lacks the crystal's symmetry. For 107 bulk crystals with that warning, the HSE06 gaps were within 0.1 eV of VASP's. Its effect on the slabs is untested.", "warnings": ["Nothing tests how far the two crystals would react in time, or whether this interface could be grown. Other faces, endings or oxygen contents can give very different values."], "caution": "Some of these results are doubtful; see the notes after them.", "substrate": {"formula": "La2O3", "space_group": "P-3m1", "lattice_lengths_A": [3.924, 3.924, 6.077], "face": "(0001)", "cells_in_the_ending": 1, "outer_planes_before_relaxing": "O, La at 0.7 Å, O at 2.1 Å", "on_the_relaxed_bare_face": "each element's outermost atom lies at a depth of 0.0 Å for O and 0.6 Å for La", "hse06_gap_eV": 5.27, "r2scan_rvv10_gap_without_spin_orbit_coupling_eV": 4.18, "spin_orbit_coupling_included": true, "bare_ionisation_energy_eV": 6.37, "bare_electron_affinity_eV": 1.09}, "film": {"formula": "Ta3N5", "space_group": "Cmcm", "lattice_lengths_A": [3.874, 10.24, 10.272], "face": "(001)", "cells_in_the_ending": 1, "outer_planes_before_relaxing": "TaN, N at 0.6 Å, TaN at 2.0 Å", "on_the_relaxed_bare_face": "each element's outermost atom lies at a depth of 0.0 Å for N and 0.2 Å for Ta", "note": "The lattice lengths are the unstrained crystal's, and the bare levels the strained film's.", "hse06_gap_eV": 2.24, "r2scan_rvv10_gap_without_spin_orbit_coupling_eV": 1.58, "spin_orbit_coupling_included": true, "bare_ionisation_energy_eV": 5.28, "bare_electron_affinity_eV": 3.05}, "fit": "4 cells of Ta₃N₅(001) on 6 of La₂O₃(0001), with [100] along [11-20], in 80.0 Å² and 250 atoms; the film is strained by +1.3% and −0.4% in the plane and −0.3% along its normal", "values": {"valence_offset_eV": 1.1, "conduction_offset_eV": -1.94, "work_of_separation_J_per_m2": 2.25, "shortest_distance_across_A": 1.89, "interface_dipole_eV": 0.01, "alignment": "straddling (type I), with the lower conduction edge in Ta₃N₅ and the higher valence edge in Ta₃N₅"}, "standard_errors": {}, "definitions": {"valence_offset_eV": "The film's valence edge less the substrate's.", "conduction_offset_eV": "The film's conduction edge less the substrate's.", "work_of_separation_J_per_m2": "The energy to part the interface into two relaxed slabs, with the film still strained.", "shortest_distance_across_A": "The shortest distance between an atom of the substrate and one of the film.", "interface_dipole_eV": "How far joining raises the film's levels against the substrate's, from where a common vacuum level puts them."}, "search": ["the learned potential PET-MAD, with D3's dispersion, relaxed 32 placings, and has a work of separation of 2.35 J/m² for this one", "La₂O₃ ends, before relaxing and in one cell of its face, in O, La at 0.7 Å, O at 2.1 Å", "Ta₃N₅ ends, before relaxing and in one cell of its face, in TaN, N at 0.6 Å, TaN at 2.0 Å"], "other_endings": [], "bonding": "shortest distance across 1.89 Å (Ta–O, the film's atom first); contacts within 1.17 times their covalent radii and 0.7 Å of both atoms' shortest: Ta–O 5.0 per nm² at 1.89–1.93 Å, N–La 12.5 per nm² at 2.52–2.97 Å", "structure": {"cell_A": [[3.924, 0.0, 0.0], [0.0, 20.39, 0.0], [0.0, 0.0, 56.0]], "symbols": "O La O La O O La O La O O La O La O O La O La O O La O La O O La O La O O La O La O O La O La O O La O La O O La O La O O La O La O O La O La O O La O La O O La O La O O La O La O O La O La O O La O La O O La O La O Ta N N Ta N N N Ta Ta N N Ta N N N Ta Ta N N Ta N N N Ta Ta N N Ta N N N Ta Ta N N Ta N N N Ta Ta N N Ta N N N Ta Ta N N Ta N N N Ta Ta N N Ta N N N Ta Ta N N Ta N N N Ta Ta N N Ta N N N Ta Ta N N Ta N N N Ta Ta N N Ta N N N Ta Ta N N Ta N N N Ta Ta N N Ta N N N Ta Ta N N Ta N N N Ta Ta N N Ta N N N Ta Ta N N Ta N N N Ta Ta N N Ta N N N Ta Ta N N Ta N N N Ta Ta N N Ta N N N Ta", "substrate_atoms": 90, "positions_from_the_learned_potential_A": [[3.92, 2.26, 6.86], [1.96, 1.13, 7.48], [0.0, 0.01, 9.02], [3.92, 2.26, 10.51], [1.96, 1.13, 11.19], [-0.0, 2.27, 12.95], [1.96, 1.13, 13.61], [0.0, 0.0, 15.1], [-0.0, 2.27, 16.59], [1.96, 1.13, 17.25], [0.18, 2.25, 19.0], [2.11, 1.16, 19.68], [0.85, 0.31, 21.83], [0.83, 2.64, 22.72], [2.83, 1.71, 23.85], [1.96, 5.66, 6.86], [3.92, 4.53, 7.48], [1.96, 3.4, 9.02], [1.96, 5.66, 10.51], [0.0, 4.53, 11.19], [1.96, 5.66, 12.95], [3.92, 4.53, 13.61], [1.96, 3.4, 15.1], [1.96, 5.66, 16.59], [3.92, 4.53, 17.25], [1.96, 5.68, 19.15], [3.89, 4.47, 19.74], [2.68, 2.91, 21.26], [2.84, 5.95, 23.01], [0.79, 4.93, 22.03], [3.92, 9.06, 6.86], [1.96, 7.92, 7.48], [0.0, 6.8, 9.02], [3.92, 9.06, 10.51], [1.96, 7.93, 11.19], [-0.0, 9.06, 12.95], [1.96, 7.93, 13.61], [-0.0, 6.8, 15.1], [-0.0, 9.06, 16.59], [1.96, 7.93, 17.25], [3.7, 9.11, 19.04], [1.72, 7.96, 19.74], [3.12, 7.78, 21.53], [3.15, 9.53, 23.09], [0.95, 7.36, 23.58], [1.96, 12.46, 6.86], [3.92, 11.32, 7.48], [1.96, 10.2, 9.02], [1.96, 12.46, 10.51], [0.0, 11.33, 11.19], [1.96, 12.46, 12.95], [-0.0, 11.33, 13.61], [1.96, 10.2, 15.1], [1.96, 12.46, 16.59], [-0.0, 11.33, 17.25], [1.79, 12.44, 19.0], [3.77, 11.35, 19.68], [1.15, 10.49, 21.82], [1.17, 12.83, 22.71], [3.1, 11.9, 23.84], [3.92, 15.86, 6.86], [1.96, 14.72, 7.48], [0.0, 13.6, 9.02], [3.92, 15.86, 10.51], [1.96, 14.73, 11.19], [-0.0, 15.86, 12.95], [1.96, 14.73, 13.61], [-0.0, 13.59, 15.1], [-0.0, 15.86, 16.59], [1.96, 14.73, 17.25], [0.0, 15.87, 19.16], [2.0, 14.66, 19.74], [3.24, 13.11, 21.25], [3.09, 16.14, 23.01], [1.21, 15.12, 22.03], [1.96, 19.25, 6.86], [3.92, 18.12, 7.48], [1.96, 17.0, 9.02], [1.96, 19.26, 10.51], [0.0, 18.13, 11.19], [1.96, 19.26, 12.95], [3.92, 18.12, 13.61], [1.96, 16.99, 15.1], [1.96, 19.26, 16.59], [3.92, 18.12, 17.25], [2.19, 19.3, 19.04], [0.25, 18.16, 19.74], [2.81, 17.99, 21.55], [2.78, 19.73, 23.1], [1.05, 17.54, 23.59], [2.96, 1.97, 48.9], [1.0, 1.44, 49.14], [1.0, 19.02, 48.44], [1.0, 0.22, 47.34], [2.96, 0.92, 47.23], [1.01, 19.17, 45.84], [1.0, 1.45, 45.43], [2.97, 2.04, 45.24], [1.0, 20.07, 44.03], [2.96, 0.25, 43.89], [2.96, 2.94, 43.42], [2.97, 1.38, 42.09], [1.0, 0.75, 42.08], [2.96, 2.94, 40.75], [2.96, 0.25, 40.28], [1.0, 20.07, 40.14], [2.96, 2.05, 38.91], [1.0, 1.48, 38.77], [1.0, 19.18, 38.3], [1.0, 0.35, 36.96], [2.96, 0.98, 36.96], [1.0, 19.19, 35.63], [1.0, 1.48, 35.16], [2.96, 2.05, 35.03], [1.0, 20.07, 33.78], [2.96, 0.25, 33.65], [2.96, 2.94, 33.18], [2.97, 1.38, 31.85], [1.0, 0.75, 31.84], [2.96, 2.94, 30.51], [2.96, 0.25, 30.04], [1.0, 20.07, 29.9], [2.94, 2.03, 28.72], [0.97, 1.48, 28.66], [0.99, 19.14, 27.96], [0.94, 0.45, 26.72], [2.9, 0.92, 26.9], [0.95, 19.83, 25.04], [0.92, 2.29, 25.72], [2.87, 2.58, 25.55], [2.96, 12.16, 48.9], [1.0, 11.63, 49.14], [1.0, 8.83, 48.44], [1.0, 10.41, 47.34], [2.96, 11.12, 47.23], [1.01, 8.98, 45.84], [1.0, 11.65, 45.43], [2.97, 12.24, 45.24], [1.0, 9.87, 44.03], [2.96, 10.45, 43.89], [2.96, 13.13, 43.42], [2.97, 11.57, 42.09], [1.0, 10.94, 42.08], [2.96, 13.13, 40.75], [2.96, 10.45, 40.28], [1.0, 9.87, 40.14], [2.96, 12.25, 38.91], [1.0, 11.67, 38.77], [1.0, 8.99, 38.3], [1.0, 10.55, 36.96], [2.96, 11.17, 36.96], [1.0, 8.99, 35.63], [1.0, 11.67, 35.16], [2.96, 12.25, 35.03], [1.0, 9.87, 33.78], [2.96, 10.45, 33.65], [2.96, 13.13, 33.18], [2.97, 11.57, 31.85], [1.0, 10.94, 31.84], [2.96, 13.13, 30.51], [2.96, 10.45, 30.04], [1.0, 9.87, 29.9], [3.0, 12.23, 28.72], [1.03, 11.68, 28.66], [1.02, 8.95, 27.96], [1.07, 10.64, 26.72], [3.02, 11.12, 26.9], [1.04, 9.64, 25.04], [1.08, 12.49, 25.72], [3.06, 12.76, 25.54], [1.0, 7.07, 48.9], [2.96, 6.54, 49.14], [2.96, 3.73, 48.44], [2.96, 5.31, 47.34], [1.0, 6.02, 47.23], [2.97, 3.88, 45.84], [2.96, 6.55, 45.43], [1.0, 7.14, 45.24], [2.97, 4.78, 44.03], [1.0, 5.35, 43.89], [1.0, 8.03, 43.42], [1.0, 6.48, 42.09], [2.96, 5.85, 42.08], [1.0, 8.03, 40.75], [1.0, 5.35, 40.28], [2.97, 4.78, 40.14], [1.0, 7.15, 38.91], [2.96, 6.57, 38.77], [2.96, 3.89, 38.3], [2.96, 5.45, 36.96], [1.0, 6.08, 36.96], [2.97, 3.89, 35.63], [2.96, 6.58, 35.16], [1.0, 7.15, 35.03], [2.97, 4.78, 33.78], [1.0, 5.35, 33.65], [1.0, 8.03, 33.18], [1.0, 6.48, 31.85], [2.96, 5.85, 31.84], [1.0, 8.03, 30.51], [1.0, 5.35, 30.04], [2.97, 4.78, 29.9], [1.0, 7.12, 28.7], [2.96, 6.55, 28.61], [2.94, 3.85, 27.92], [2.96, 5.52, 26.66], [0.99, 6.09, 26.82], [2.92, 4.44, 25.01], [2.96, 7.3, 25.47], [1.02, 7.75, 25.42], [1.0, 17.26, 48.9], [2.96, 16.73, 49.14], [2.96, 13.92, 48.44], [2.96, 15.51, 47.34], [1.0, 16.21, 47.23], [2.97, 14.07, 45.84], [2.96, 16.74, 45.43], [1.0, 17.33, 45.24], [2.97, 14.97, 44.03], [1.0, 15.54, 43.89], [1.0, 18.23, 43.42], [1.0, 16.67, 42.09], [2.96, 16.04, 42.08], [1.0, 18.23, 40.75], [1.0, 15.54, 40.28], [2.97, 14.97, 40.14], [1.0, 17.34, 38.91], [2.96, 16.77, 38.77], [2.96, 14.09, 38.3], [2.96, 15.64, 36.96], [1.0, 16.27, 36.96], [2.97, 14.09, 35.63], [2.96, 16.77, 35.16], [1.0, 17.34, 35.03], [2.97, 14.97, 33.78], [1.0, 15.54, 33.65], [1.0, 18.23, 33.18], [1.0, 16.67, 31.85], [2.96, 16.04, 31.84], [1.0, 18.23, 30.51], [1.0, 15.54, 30.04], [2.97, 14.97, 29.9], [1.01, 17.32, 28.7], [2.96, 16.75, 28.61], [2.99, 14.04, 27.92], [2.97, 15.71, 26.66], [1.01, 16.28, 26.82], [3.0, 14.63, 25.01], [2.97, 17.49, 25.48], [0.99, 17.94, 25.42]], "relaxed_positions_A": [[3.92, 2.26, 6.86], [1.96, 1.13, 7.48], [0.0, 0.01, 9.02], [3.92, 2.26, 10.51], [1.96, 1.13, 11.19], [0.0, 2.27, 12.95], [1.96, 1.13, 13.61], [0.0, 0.0, 15.1], [0.0, 2.27, 16.59], [1.96, 1.13, 17.25], [0.18, 2.25, 19.0], [2.12, 1.15, 19.69], [0.82, 0.28, 21.82], [0.82, 2.63, 22.75], [2.81, 1.7, 23.86], [1.96, 5.66, 6.86], [3.92, 4.53, 7.48], [1.96, 3.4, 9.02], [1.96, 5.66, 10.51], [0.0, 4.53, 11.19], [1.96, 5.66, 12.95], [3.92, 4.53, 13.61], [1.96, 3.4, 15.1], [1.96, 5.66, 16.59], [3.92, 4.53, 17.25], [1.97, 5.68, 19.17], [3.9, 4.47, 19.76], [2.65, 2.92, 21.26], [2.82, 5.96, 23.04], [0.78, 4.93, 22.1], [3.92, 9.06, 6.86], [1.96, 7.92, 7.48], [0.0, 6.8, 9.02], [3.92, 9.06, 10.51], [1.96, 7.93, 11.19], [0.0, 9.06, 12.95], [1.96, 7.93, 13.61], [0.0, 6.8, 15.1], [0.0, 9.06, 16.59], [1.96, 7.93, 17.25], [3.7, 9.11, 19.04], [1.71, 7.96, 19.76], [3.14, 7.77, 21.52], [3.18, 9.51, 23.1], [0.94, 7.39, 23.62], [1.96, 12.46, 6.86], [3.92, 11.32, 7.48], [1.96, 10.2, 9.02], [1.96, 12.46, 10.51], [0.0, 11.33, 11.19], [1.96, 12.46, 12.95], [0.0, 11.33, 13.61], [1.96, 10.2, 15.1], [1.96, 12.46, 16.59], [0.0, 11.33, 17.25], [1.79, 12.44, 19.01], [3.77, 11.34, 19.69], [1.18, 10.47, 21.81], [1.17, 12.82, 22.74], [3.1, 11.89, 23.86], [3.92, 15.86, 6.86], [1.96, 14.72, 7.48], [0.0, 13.6, 9.02], [3.92, 15.86, 10.51], [1.96, 14.73, 11.19], [0.0, 15.86, 12.95], [1.96, 14.73, 13.61], [0.0, 13.59, 15.1], [0.0, 15.86, 16.59], [1.96, 14.73, 17.25], [-0.0, 15.87, 19.17], [1.99, 14.66, 19.76], [3.27, 13.12, 21.25], [3.09, 16.16, 23.04], [1.21, 15.12, 22.1], [1.96, 19.25, 6.86], [3.92, 18.12, 7.48], [1.96, 17.0, 9.02], [1.96, 19.26, 10.51], [0.0, 18.13, 11.19], [1.96, 19.26, 12.95], [3.92, 18.12, 13.61], [1.96, 16.99, 15.1], [1.96, 19.26, 16.59], [3.92, 18.12, 17.25], [2.19, 19.3, 19.04], [0.26, 18.15, 19.76], [2.78, 17.97, 21.53], [2.75, 19.71, 23.11], [1.05, 17.58, 23.63], [2.96, 1.97, 48.92], [0.99, 1.44, 49.17], [1.0, 19.02, 48.46], [1.0, 0.21, 47.36], [2.96, 0.92, 47.26], [1.0, 19.17, 45.87], [1.0, 1.45, 45.46], [2.96, 2.04, 45.27], [1.0, 20.07, 44.05], [2.96, 0.25, 43.91], [2.96, 2.93, 43.45], [2.96, 1.38, 42.11], [1.0, 0.75, 42.11], [2.96, 2.93, 40.77], [2.96, 0.25, 40.31], [1.0, 20.07, 40.16], [2.96, 2.05, 38.93], [1.0, 1.47, 38.8], [1.0, 19.18, 38.32], [1.0, 0.35, 36.99], [2.96, 0.98, 36.99], [1.0, 19.18, 35.65], [1.0, 1.48, 35.18], [2.96, 2.05, 35.05], [1.0, 20.07, 33.81], [2.96, 0.25, 33.67], [2.96, 2.93, 33.21], [2.96, 1.38, 31.87], [1.0, 0.75, 31.87], [2.96, 2.93, 30.53], [2.96, 0.25, 30.06], [1.0, 20.07, 29.92], [2.93, 2.02, 28.75], [0.97, 1.47, 28.71], [0.98, 19.13, 27.95], [0.94, 0.45, 26.74], [2.9, 0.93, 26.95], [0.95, 19.84, 25.07], [0.91, 2.25, 25.69], [2.87, 2.57, 25.58], [2.96, 12.16, 48.92], [0.99, 11.63, 49.17], [1.0, 8.82, 48.46], [1.0, 10.41, 47.36], [2.96, 11.11, 47.26], [1.0, 8.97, 45.87], [1.0, 11.64, 45.46], [2.96, 12.23, 45.27], [1.0, 9.87, 44.05], [2.96, 10.45, 43.91], [2.96, 13.13, 43.45], [2.96, 11.57, 42.11], [1.0, 10.94, 42.11], [2.96, 13.13, 40.77], [2.96, 10.45, 40.31], [1.0, 9.87, 40.16], [2.96, 12.24, 38.93], [1.0, 11.67, 38.8], [1.0, 8.99, 38.32], [1.0, 10.55, 36.99], [2.96, 11.17, 36.99], [1.0, 8.99, 35.65], [1.0, 11.67, 35.18], [2.96, 12.24, 35.05], [1.0, 9.87, 33.81], [2.96, 10.45, 33.67], [2.96, 13.13, 33.21], [2.96, 11.57, 31.87], [1.0, 10.94, 31.87], [2.96, 13.13, 30.53], [2.96, 10.45, 30.06], [1.0, 9.87, 29.92], [2.99, 12.21, 28.75], [1.02, 11.67, 28.7], [1.01, 8.93, 27.95], [1.06, 10.64, 26.74], [3.02, 11.13, 26.95], [1.04, 9.64, 25.07], [1.08, 12.45, 25.69], [3.04, 12.77, 25.58], [1.0, 7.06, 48.92], [2.96, 6.53, 49.17], [2.96, 3.73, 48.46], [2.96, 5.31, 47.36], [1.0, 6.02, 47.26], [2.96, 3.88, 45.87], [2.96, 6.55, 45.46], [1.0, 7.14, 45.27], [2.96, 4.77, 44.05], [1.0, 5.35, 43.91], [1.0, 8.03, 43.45], [1.0, 6.47, 42.11], [2.96, 5.84, 42.11], [1.0, 8.03, 40.77], [1.0, 5.35, 40.31], [2.96, 4.78, 40.16], [1.0, 7.15, 38.93], [2.96, 6.57, 38.8], [2.96, 3.89, 38.32], [2.96, 5.45, 36.99], [1.0, 6.08, 36.99], [2.96, 3.89, 35.65], [2.96, 6.57, 35.18], [1.0, 7.15, 35.05], [2.96, 4.77, 33.81], [1.0, 5.35, 33.67], [1.0, 8.03, 33.21], [1.0, 6.47, 31.87], [2.96, 5.84, 31.87], [1.0, 8.03, 30.53], [1.0, 5.35, 30.06], [2.96, 4.78, 29.92], [1.0, 7.11, 28.72], [2.96, 6.54, 28.65], [2.93, 3.83, 27.92], [2.95, 5.51, 26.68], [0.99, 6.09, 26.86], [2.92, 4.43, 25.04], [2.95, 7.26, 25.47], [1.02, 7.76, 25.47], [1.0, 17.26, 48.92], [2.96, 16.73, 49.17], [2.96, 13.92, 48.46], [2.96, 15.51, 47.36], [1.0, 16.21, 47.26], [2.96, 14.07, 45.87], [2.96, 16.74, 45.46], [1.0, 17.33, 45.27], [2.96, 14.97, 44.05], [1.0, 15.54, 43.91], [1.0, 18.23, 43.45], [1.0, 16.67, 42.11], [2.96, 16.04, 42.11], [1.0, 18.23, 40.77], [1.0, 15.54, 40.31], [2.96, 14.97, 40.16], [1.0, 17.34, 38.93], [2.96, 16.77, 38.8], [2.96, 14.08, 38.32], [2.96, 15.64, 36.99], [1.0, 16.27, 36.99], [2.96, 14.09, 35.65], [2.96, 16.77, 35.18], [1.0, 17.34, 35.05], [2.96, 14.97, 33.81], [1.0, 15.54, 33.67], [1.0, 18.23, 33.21], [1.0, 16.67, 31.87], [2.96, 16.04, 31.87], [1.0, 18.23, 30.53], [1.0, 15.54, 30.06], [2.96, 14.97, 29.92], [1.0, 17.3, 28.72], [2.96, 16.73, 28.65], [2.99, 14.02, 27.92], [2.97, 15.71, 26.68], [1.01, 16.28, 26.86], [3.0, 14.62, 25.04], [2.97, 17.46, 25.47], [0.98, 17.95, 25.48]], "largest_force_eV_per_A": 0.019}, "notes_on_the_results": {"warnings": ["The joined cell has rearranged, moving an atom of O in La₂O₃ by 1.5 Å, and another search could end elsewhere."]}, "run_times": ["structure search with the learned potential PET-MAD and D3 (250 atoms): 656 s on 16 vCPUs (AMD EPYC).", "r²SCAN+rVV10 potentials and edges of a bulk crystal in our DFT code, 2 runs (5 to 16 atoms): 6 s each on 16 vCPUs (AMD EPYC).", "HSE06 band edges of a bulk crystal in our DFT code, 2 runs (5 to 16 atoms): 7 to 13 s each on 16 vCPUs (AMD EPYC).", "r²SCAN+rVV10 relaxation of a slab in our DFT code, 3 runs (90 to 250 atoms): 207 to 2,462 s each on 16 vCPUs (AMD EPYC, Intel Xeon).", "r²SCAN+rVV10 single point of a slab in our DFT code (250 atoms): 330 s on 60 vCPUs (AMD EPYC).", "r²SCAN+rVV10 single point of a slab in our DFT code, 2 runs (90 to 160 atoms): 129 to 311 s each on 16 vCPUs (AMD EPYC, Intel Xeon)."]}